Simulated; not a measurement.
{"material": "P6₃/mmc C(0001) on P-3c1 Mg₄Ta₂O₉(0001)", "family": "metals on semiconductors and insulators", "design": {"substrate": "Mg4Ta2O9", "film": "C P6_3/mmc", "fit": 1}, "method": "One abrupt interface between two stoichiometric slabs in vacuum, at 0 K, with the film strained to the substrate. Indices are on the axes of each space group's standard setting. Each crystal was relaxed beforehand in r²SCAN+rVV10 in VASP. The learned potential PET-MAD ranked its faces and endings, and with D3 chose the arrangement, and but for magnetic metals and some other magnets set the film's thinning and inner displacements and each slab's far face, which DFT holds as they are. r²SCAN+rVV10 in our DFT code (PAW, 480 eV, dipole correction) relaxed up to 6 Å on each side of the interface, and the same atoms of each slab alone, for up to three pairs of endings. The values are those of the pair with the highest work of separation less the cost of its two cuts, which is the potential's less what the bare slabs gain in DFT. Band edges are those of the unstrained bulk crystals in HSE06, plus any spin–orbit shift from r²SCAN in VASP, lined up by the atoms' potentials in each slab's middle, and followed to the interface along any field there.", "check_against_measurements": {"summary": "The barriers were compared with published measurements on 249 pairs, whatever face was measured and with a pair's two barriers related by its measured gap, and were 0.45 eV off for electrons and 0.53 for holes (root mean square), with the largest misses on wide gaps. Their differences between two substrates under one metal beat predicting none, though for electrons only narrowly without the gaps of over 5 eV, but those between two metals on one substrate didn't: they were 0.44 eV off against 0.38, though 70% of those measured at 0.2 eV or more had the right sign. The works were compared with those of 62 pairs, mostly from liquid drops on ceramics or glass and then raised by 28% (the median by which the solid metals' calculated surface energies exceed their liquids' measured surface tensions), and were 0.76 J/m² too high on average, most of all on nitrides, SiC and diamond, and their differences were worse than predicting none (1.04 against 0.54 J/m²). The dipole is unchecked. Where two metals' barriers were calculated to differ by 0.65 eV or more, the measured difference was typically a third of that, so a ranking of metals is the calculation's, and may not hold in real contacts. The 25 electron barriers that were calculated at 0.6 eV or less, with 1.5 eV or more for holes, were 0.5 eV too low on average. About a fifth of the library was added after this comparison: most of its magnets, ordered alloys and semimetals, every crystal of over 24 atoms, and those with Pr, Nd or a noble gas. Eleven electron barriers with those metals, seven of them Cr's, were then 0.77 eV off, or 0.43 without Cr on BN, which was 2.2 eV too low. Three more were stopped unfinished.", "properties": {"electron barrier": {"bar": "missed, with an error in a change of substrate of 0.63 eV, against a bar of 0.40 and 1.31 for predicting no change", "least_change_taken_as_resolved": "0.65 eV"}, "hole barrier": {"bar": "missed, with an error in a change of substrate of 0.80 eV, against a bar of 0.40 and 1.71 for predicting no change", "least_change_taken_as_resolved": "0.8 eV"}}, "failed": {"a barrier's change between two metals on one substrate": "an error of 0.44 eV, against a bar of 0.40 and 0.38 for predicting no change", "work of separation": "an error in a change of 1.04 J/m², against a bar of 0.45 and 0.54 for predicting no change"}}, "known_limit": "Against measurements of liquid metals on crystals with a gap, this method's works of separation did worse than predicting no change. They are those of ideal, clean faces, and can be many times the measured ones, above all on diamond, SiC and nitrides.", "warnings": ["Only those faces of Mg₄Ta₂O₉ that have small cells were tried, so it may have one of lower energy.", "Nothing tests how far the two crystals would react in time, or whether this interface could be grown. Other faces, endings or oxygen contents can give very different values."], "caution": "Some of these results are doubtful; see the notes after them.", "substrate": {"formula": "Mg4Ta2O9", "space_group": "P-3c1", "lattice_lengths_A": [5.135, 5.135, 13.96], "face": "(0001)", "cells_in_the_ending": 1, "outer_planes_before_relaxing": "Mg, O₃ at 1.0 Å, Ta at 1.8 Å, Mg at 2.4 Å", "on_the_relaxed_bare_face": "each element's outermost atom lies at a depth of 0.0 Å for Mg, 0.3 Å for O and 1.2 Å for Ta", "hse06_gap_eV": 5.89, "r2scan_rvv10_gap_without_spin_orbit_coupling_eV": 4.82, "spin_orbit_coupling_included": true, "bare_ionisation_energy_eV": 6.44, "bare_electron_affinity_eV": 0.55}, "film": {"formula": "C", "space_group": "P6_3/mmc", "lattice_lengths_A": [2.456, 2.456, 6.64], "face": "(0001)", "cells_in_the_ending": 1, "outer_planes_before_relaxing": "C₂, C₂ at 3.3 Å", "note": "The lattice lengths are the unstrained crystal's, and the bare levels the strained film's.", "bare_work_function_eV": 4.35}, "fit": "13 cells of C(0001) on 3 of Mg₄Ta₂O₉(0001), with [7-5-20] along [1-100], in 68.5 Å² and 239 atoms; the film is strained by +0.4% and +0.4% in the plane and +0.3% along its normal", "values": {"electron_barrier_eV": 4.22, "hole_barrier_eV": 1.67, "work_of_separation_J_per_m2": 0.43, "shortest_distance_across_A": 2.72, "interface_dipole_eV": -0.42}, "standard_errors": {"electron_barrier_eV": 0.16, "hole_barrier_eV": 0.16, "interface_dipole_eV": 0.16}, "definitions": {"electron_barrier_eV": "The substrate's conduction edge less the Fermi level.", "hole_barrier_eV": "The Fermi level less the substrate's valence edge.", "work_of_separation_J_per_m2": "The energy to part the interface into two relaxed slabs, with the film still strained.", "shortest_distance_across_A": "The shortest distance between an atom of the substrate and one of the film.", "interface_dipole_eV": "How far joining raises the film's levels against the substrate's, from where a common vacuum level puts them.", "standard_errors": "Rough allowances for tied endings, a field in a slab, charge in r²SCAN's bands or a semimetal's gap on the k-mesh. They aren't statistical, and leave out the method's own error."}, "search": ["the learned potential PET-MAD, with D3's dispersion, relaxed 32 placings, and has a work of separation of 0.48 J/m² for this one", "Mg₄Ta₂O₉ ends, before relaxing and in one cell of its face, in Mg, O₃ at 1.0 Å, Ta at 1.8 Å, Mg at 2.4 Å", "C ends, before relaxing and in one cell of its face, in C₂, C₂ at 3.3 Å"], "other_endings": [], "bonding": "shortest distance across 2.72 Å (C–Mg, the film's atom first); contacts within 1.17 times their covalent radii and 0.7 Å of both atoms' shortest: none", "structure": {"cell_A": [[0.0, 8.895, 0.0], [-7.703, -4.447, 0.0], [0.0, 0.0, 46.08]], "symbols": "Mg O O O Ta Mg O O O Mg Ta O O O Mg Mg O O O Ta Mg O O O Mg Ta O O O Mg Mg O O O Ta Mg O O O Mg Ta O O O Mg Mg O O O Ta Mg O O O Mg Ta O O O Mg Mg O O O Ta Mg O O O Mg Ta O O O Mg Mg O O O Ta Mg O O O Mg Ta O O O Mg Mg O O O Ta Mg O O O Mg Ta O O O Mg Mg O O O Ta Mg O O O Mg Ta O O O Mg Mg O O O Ta Mg O O O Mg Ta O O O Mg C C C C C C C C C C C C C C C C C C C C C C C C C C C C C C C C C C C C C C C C C C C C C C C C C C C C C C C C C C C C C C C C C C C C C C C C C C C C C C C C C C C C C C C C C C C C C C C C C C C C C C C C", "substrate_atoms": 135, "positions_from_the_learned_potential_A": [[-5.14, 2.96, 6.77], [-0.95, 1.39, 7.16], [-3.46, 0.12, 7.16], [-3.3, 2.93, 7.16], [-5.14, -0.0, 7.99], [-2.57, 1.48, 8.52], [-6.95, 3.15, 9.48], [-4.39, 1.3, 9.48], [-1.5, -0.0, 9.48], [-5.14, 2.96, 10.35], [-5.13, -0.0, 10.97], [-3.54, 3.02, 11.79], [-5.99, 4.32, 11.79], [-5.88, 1.55, 11.79], [-2.57, 1.48, 12.75], [-5.14, 2.96, 13.2], [-4.17, 1.42, 14.15], [-1.72, 0.13, 14.15], [-1.82, 2.9, 14.15], [-5.14, 0.0, 14.96], [-2.57, 1.48, 15.63], [-5.88, 1.29, 16.46], [-3.31, 3.16, 16.46], [-3.65, -0.0, 16.46], [-5.14, 2.96, 17.29], [-5.14, 0.0, 17.96], [-6.73, 3.02, 18.77], [-4.28, 4.32, 18.77], [-4.39, 1.55, 18.77], [-2.57, 1.48, 19.73], [-5.14, 2.96, 20.18], [-0.97, 1.42, 21.13], [-3.42, 0.13, 21.13], [-3.32, 2.9, 21.13], [-5.14, -0.0, 21.96], [-2.57, 1.48, 22.6], [-6.95, 3.16, 23.43], [-4.4, 1.31, 23.43], [-1.5, -0.01, 23.43], [-5.14, 2.97, 24.43], [-5.14, 0.01, 24.93], [-3.5, 3.05, 25.76], [-6.03, 4.33, 25.76], [-5.88, 1.51, 25.76], [-2.57, 1.49, 26.3], [-0.0, 2.96, 6.77], [-3.52, 5.83, 7.16], [-6.03, 4.57, 7.16], [-5.87, -1.52, 7.16], [-0.0, 8.89, 7.99], [-5.14, 5.93, 8.52], [-1.82, 3.15, 9.48], [-6.96, -3.15, 9.48], [-4.07, 4.44, 9.48], [-0.0, 2.96, 10.35], [-7.7, 4.45, 10.97], [-6.1, -1.42, 11.79], [-0.85, 4.32, 11.79], [-0.75, 1.55, 11.79], [-5.14, -2.96, 12.75], [0.0, 2.96, 13.2], [-6.73, -3.02, 14.15], [-4.28, 4.57, 14.15], [-4.39, -1.55, 14.15], [0.0, 0.0, 14.96], [-5.14, -2.96, 15.63], [-0.74, 1.29, 16.46], [-5.88, -1.29, 16.46], [-6.22, 4.45, 16.46], [0.0, 2.96, 17.29], [0.0, 0.0, 17.96], [-1.6, 3.02, 18.77], [-6.85, -0.13, 18.77], [-6.95, -2.9, 18.77], [-5.14, -2.96, 19.73], [0.0, 2.96, 20.18], [-3.54, 5.87, 21.13], [-5.99, 4.57, 21.13], [-5.88, -1.55, 21.13], [-7.7, 4.45, 21.96], [-5.14, -2.96, 22.59], [-1.81, 3.16, 23.44], [-6.96, -3.14, 23.44], [-4.07, 4.44, 23.44], [-0.0, 2.97, 24.43], [-0.0, 0.0, 24.93], [-6.08, -1.39, 25.76], [-0.89, 4.34, 25.75], [-0.74, 1.51, 25.75], [-5.14, -2.96, 26.26], [-2.57, 7.41, 6.77], [-6.08, 1.39, 7.16], [-0.89, 4.57, 7.16], [-0.73, 7.37, 7.16], [-2.57, 4.44, 7.99], [-0.0, 5.93, 8.52], [-4.39, -1.3, 9.48], [-1.82, 5.75, 9.48], [-6.64, -0.0, 9.48], [-2.57, 7.41, 10.35], [-2.57, 4.45, 10.97], [-0.97, 7.47, 11.79], [-3.42, -0.13, 11.79], [-3.32, 6.0, 11.79], [0.0, 5.93, 12.75], [-2.57, 7.41, 13.2], [-1.6, 5.87, 14.15], [-6.85, 0.13, 14.15], [-6.95, 2.9, 14.15], [-2.57, 4.45, 14.96], [0.0, 5.93, 15.63], [-3.31, 5.73, 16.46], [-0.74, 7.61, 16.46], [-1.08, 4.45, 16.46], [-2.57, 7.41, 17.29], [-2.57, 4.45, 17.96], [-4.17, -1.42, 18.77], [-1.72, -0.13, 18.77], [-1.82, 6.0, 18.77], [0.0, 5.93, 19.73], [-2.57, 7.41, 20.18], [-6.1, 1.42, 21.13], [-0.85, 4.57, 21.13], [-0.75, 7.34, 21.13], [-2.57, 4.45, 21.96], [-7.7, 1.48, 22.6], [-4.38, -1.29, 23.44], [-1.83, 5.75, 23.43], [-6.63, -0.01, 23.43], [-2.57, -1.48, 24.43], [-2.57, 4.45, 24.93], [-0.93, 7.5, 25.76], [-3.46, -0.1, 25.76], [-3.31, 5.96, 25.76], [-0.0, 5.94, 26.31], [-4.92, 0.95, 39.31], [-4.52, -0.42, 39.31], [-4.93, 0.95, 35.8], [-3.55, 0.61, 35.8], [-4.95, 0.93, 32.32], [-4.56, -0.44, 32.32], [-4.98, 0.91, 28.89], [-3.6, 0.57, 28.89], [-2.55, 1.64, 39.31], [-2.15, 0.27, 39.31], [-2.56, 1.63, 35.8], [-1.18, 1.29, 35.8], [-2.58, 1.61, 32.31], [-2.19, 0.24, 32.32], [-2.61, 1.6, 28.88], [-1.22, 1.25, 28.9], [-3.14, -0.76, 39.31], [-2.75, 6.77, 39.31], [-3.15, -0.76, 35.8], [-1.77, 7.79, 35.8], [-3.17, -0.78, 32.32], [-2.78, 6.74, 32.32], [-3.21, -0.8, 28.89], [-1.82, 7.75, 28.88], [-0.18, 2.32, 39.31], [-7.49, -3.5, 39.31], [-0.19, 2.32, 35.8], [-6.51, -2.47, 35.8], [-0.21, 2.29, 32.32], [-7.52, -3.52, 32.32], [-0.24, 2.28, 28.89], [-6.56, -2.51, 28.89], [-0.77, -0.08, 39.31], [-0.38, 7.45, 39.31], [-0.78, -0.08, 35.8], [-7.1, 4.03, 35.8], [-0.8, -0.1, 32.32], [-0.41, 7.42, 32.32], [-0.83, -0.12, 28.89], [-7.15, 3.99, 28.88], [-1.36, 6.42, 39.31], [-0.97, 5.06, 39.31], [-1.38, 6.42, 35.8], [-7.7, 1.63, 35.8], [-1.4, 6.4, 32.32], [-1.0, 5.03, 32.32], [-1.43, 6.39, 28.88], [-0.04, 6.04, 28.86], [-5.51, -1.44, 39.31], [-5.12, -2.81, 39.31], [-5.52, -1.44, 35.8], [-4.14, -1.79, 35.8], [-5.54, -1.47, 32.32], [-5.15, -2.84, 32.32], [-5.57, -1.48, 28.9], [-4.19, -1.82, 28.89], [-6.1, 5.06, 39.31], [-5.71, 3.69, 39.31], [-6.12, 5.06, 35.8], [-4.73, 4.71, 35.8], [-6.14, 5.03, 32.32], [-5.74, 3.66, 32.32], [-6.16, 5.02, 28.89], [-4.78, 4.67, 28.89], [-6.7, 2.66, 39.31], [-6.3, 1.29, 39.31], [-6.71, 2.66, 35.8], [-5.33, 2.32, 35.8], [-6.73, 2.63, 32.32], [-6.33, 1.27, 32.32], [-6.75, 2.63, 28.87], [-5.37, 2.28, 28.88], [-7.29, 0.27, 39.31], [-6.89, -1.1, 39.31], [-7.3, 0.27, 35.8], [-5.92, -0.08, 35.8], [-7.32, 0.24, 32.32], [-6.93, -1.13, 32.32], [-7.35, 0.22, 28.88], [-5.97, -0.12, 28.89], [-3.73, 5.74, 39.31], [-3.34, 4.37, 39.31], [-3.75, 5.74, 35.8], [-2.36, 5.4, 35.8], [-3.77, 5.71, 32.32], [-3.37, 4.35, 32.32], [-3.79, 5.7, 28.89], [-2.41, 5.36, 28.89], [-4.33, 3.35, 39.31], [-3.93, 1.98, 39.31], [-4.34, 3.34, 35.8], [-2.96, 3.0, 35.8], [-4.36, 3.32, 32.32], [-3.96, 1.95, 32.32], [-4.39, 3.31, 28.89], [-3.01, 2.97, 28.89], [-1.96, 4.03, 39.31], [-1.56, 2.66, 39.31], [-1.97, 4.03, 35.8], [-0.59, 3.69, 35.8], [-1.99, 4.0, 32.31], [-1.59, 2.64, 32.32], [-2.02, 3.99, 28.9], [-0.63, 3.65, 28.89]], "relaxed_positions_A": [[-5.14, 2.96, 6.77], [-0.95, 1.39, 7.16], [-3.46, 0.12, 7.16], [-3.3, 2.93, 7.16], [-5.14, -0.0, 7.99], [-2.57, 1.48, 8.52], [-6.95, 3.15, 9.48], [-4.39, 1.3, 9.48], [-1.5, -0.0, 9.48], [-5.14, 2.96, 10.35], [-5.13, -0.0, 10.97], [-3.54, 3.02, 11.79], [-5.99, 4.32, 11.79], [-5.88, 1.55, 11.79], [-2.57, 1.48, 12.75], [-5.14, 2.96, 13.2], [-4.17, 1.42, 14.15], [-1.72, 0.13, 14.15], [-1.82, 2.9, 14.15], [-5.14, 0.0, 14.96], [-2.57, 1.48, 15.63], [-5.88, 1.29, 16.46], [-3.31, 3.16, 16.46], [-3.65, 0.0, 16.46], [-5.14, 2.96, 17.29], [-5.14, 0.0, 17.96], [-6.73, 3.02, 18.77], [-4.28, 4.32, 18.77], [-4.39, 1.55, 18.77], [-2.57, 1.48, 19.73], [-5.14, 2.96, 20.18], [-0.97, 1.42, 21.13], [-3.42, 0.13, 21.13], [-3.32, 2.9, 21.13], [-5.13, -0.0, 21.95], [-2.57, 1.48, 22.58], [-6.95, 3.15, 23.45], [-4.38, 1.3, 23.45], [-1.5, 0.0, 23.45], [-5.13, 2.96, 24.42], [-5.14, -0.0, 24.93], [-3.51, 3.06, 25.77], [-6.02, 4.32, 25.77], [-5.86, 1.51, 25.77], [-2.57, 1.48, 26.15], [-0.0, 2.96, 6.77], [-3.52, 5.83, 7.16], [-6.03, 4.57, 7.16], [-5.87, -1.52, 7.16], [-0.0, 8.89, 7.99], [-5.14, 5.93, 8.52], [-1.82, 3.15, 9.48], [-6.96, -3.15, 9.48], [-4.07, 4.44, 9.48], [-0.0, 2.96, 10.35], [-7.7, 4.45, 10.97], [-6.1, -1.42, 11.79], [-0.85, 4.32, 11.79], [-0.75, 1.55, 11.79], [-5.14, -2.96, 12.75], [0.0, 2.96, 13.2], [-6.73, -3.02, 14.15], [-4.28, 4.57, 14.15], [-4.39, -1.55, 14.15], [0.0, 0.0, 14.96], [-5.14, -2.96, 15.63], [-0.74, 1.29, 16.46], [-5.88, -1.29, 16.46], [-6.22, 4.45, 16.46], [0.0, 2.96, 17.29], [0.0, 0.0, 17.96], [-1.6, 3.02, 18.77], [-6.85, -0.13, 18.77], [-6.95, -2.9, 18.77], [-5.14, -2.96, 19.73], [0.0, 2.96, 20.18], [-3.54, 5.87, 21.13], [-5.99, 4.57, 21.13], [-5.88, -1.55, 21.13], [-7.7, 4.45, 21.94], [-5.13, -2.96, 22.58], [-1.82, 3.15, 23.45], [-6.95, -3.15, 23.45], [-4.07, 4.45, 23.45], [-0.0, 2.97, 24.42], [0.01, 0.0, 24.93], [-6.08, -1.39, 25.77], [-0.9, 4.33, 25.77], [-0.72, 1.51, 25.77], [-5.14, -2.97, 26.19], [-2.57, 7.41, 6.77], [-6.08, 1.39, 7.16], [-0.89, 4.57, 7.16], [-0.73, 7.37, 7.16], [-2.57, 4.44, 7.99], [-0.0, 5.93, 8.52], [-4.39, -1.3, 9.48], [-1.82, 5.75, 9.48], [-6.64, -0.0, 9.48], [-2.57, 7.41, 10.35], [-2.57, 4.45, 10.97], [-0.97, 7.47, 11.79], [-3.42, -0.13, 11.79], [-3.32, 6.0, 11.79], [0.0, 5.93, 12.75], [-2.57, 7.41, 13.2], [-1.6, 5.87, 14.15], [-6.85, 0.13, 14.15], [-6.95, 2.9, 14.15], [-2.57, 4.45, 14.96], [0.0, 5.93, 15.63], [-3.31, 5.73, 16.46], [-0.74, 7.61, 16.46], [-1.08, 4.45, 16.46], [-2.57, 7.41, 17.29], [-2.57, 4.45, 17.96], [-4.17, -1.42, 18.77], [-1.72, -0.13, 18.77], [-1.82, 6.0, 18.77], [0.0, 5.93, 19.73], [-2.57, 7.41, 20.18], [-6.1, 1.42, 21.13], [-0.85, 4.57, 21.13], [-0.75, 7.34, 21.13], [-2.57, 4.45, 21.94], [-7.7, 1.48, 22.58], [-4.38, -1.3, 23.45], [-1.82, 5.75, 23.45], [-6.64, -0.0, 23.45], [-2.57, -1.48, 24.42], [-2.57, 4.45, 24.93], [-0.94, 7.51, 25.77], [-3.46, -0.12, 25.77], [-3.3, 5.96, 25.77], [0.0, 5.93, 26.16], [-4.9, 0.94, 39.09], [-4.5, -0.43, 39.09], [-4.91, 0.93, 35.59], [-3.53, 0.59, 35.59], [-5.07, 0.93, 32.23], [-4.68, -0.44, 32.23], [-4.92, 0.93, 28.89], [-3.55, 0.59, 28.9], [-2.53, 1.62, 39.09], [-2.13, 0.25, 39.09], [-2.54, 1.62, 35.59], [-1.16, 1.28, 35.59], [-2.7, 1.61, 32.23], [-2.31, 0.24, 32.23], [-2.55, 1.62, 28.9], [-1.17, 1.27, 28.9], [-3.12, -0.78, 39.09], [-2.72, 6.75, 39.09], [-3.13, -0.78, 35.59], [-1.75, 7.78, 35.59], [-3.3, -0.79, 32.23], [-2.9, 6.74, 32.23], [-3.14, -0.78, 28.9], [-1.77, 7.77, 28.89], [-0.16, 2.3, 39.09], [-7.46, -3.51, 39.09], [-0.17, 2.3, 35.59], [-6.49, -2.49, 35.59], [-0.33, 2.29, 32.23], [-7.64, -3.52, 32.23], [-0.18, 2.3, 28.9], [-6.5, -2.49, 28.9], [-0.75, -0.09, 39.09], [-0.35, 7.44, 39.09], [-0.76, -0.09, 35.59], [-7.08, 4.01, 35.59], [-0.93, -0.1, 32.23], [-0.53, 7.43, 32.23], [-0.77, -0.09, 28.9], [-7.1, 4.01, 28.89], [-1.34, 6.41, 39.09], [-0.95, 5.04, 39.09], [-1.36, 6.41, 35.59], [-7.68, 1.62, 35.59], [-1.52, 6.4, 32.23], [-1.12, 5.03, 32.23], [-1.37, 6.41, 28.89], [0.01, 6.06, 28.87], [-5.49, -1.46, 39.09], [-5.09, -2.83, 39.09], [-5.5, -1.46, 35.59], [-4.12, -1.8, 35.59], [-5.66, -1.47, 32.23], [-5.27, -2.84, 32.23], [-5.51, -1.46, 28.91], [-4.13, -1.81, 28.91], [-6.08, 5.04, 39.09], [-5.69, 3.67, 39.09], [-6.1, 5.04, 35.59], [-4.71, 4.7, 35.59], [-6.26, 5.03, 32.23], [-5.86, 3.66, 32.23], [-6.11, 5.04, 28.9], [-4.73, 4.69, 28.9], [-6.67, 2.65, 39.09], [-6.28, 1.28, 39.09], [-6.69, 2.65, 35.59], [-5.31, 2.3, 35.59], [-6.85, 2.64, 32.23], [-6.45, 1.27, 32.23], [-6.7, 2.65, 28.88], [-5.32, 2.3, 28.89], [-7.27, 0.25, 39.09], [-6.87, -1.12, 39.09], [-7.28, 0.25, 35.59], [-5.9, -0.09, 35.59], [-7.44, 0.24, 32.23], [-7.04, -1.12, 32.23], [-7.29, 0.25, 28.88], [-5.91, -0.1, 28.89], [-3.71, 5.72, 39.09], [-3.32, 4.36, 39.09], [-3.73, 5.72, 35.59], [-2.34, 5.38, 35.59], [-3.89, 5.71, 32.23], [-3.49, 4.35, 32.23], [-3.74, 5.72, 28.91], [-2.36, 5.38, 28.9], [-4.3, 3.33, 39.09], [-3.91, 1.96, 39.09], [-4.32, 3.33, 35.59], [-2.94, 2.99, 35.59], [-4.48, 3.32, 32.23], [-4.08, 1.96, 32.23], [-4.33, 3.33, 28.9], [-2.95, 2.99, 28.9], [-1.93, 4.01, 39.09], [-1.54, 2.65, 39.09], [-1.95, 4.01, 35.59], [-0.56, 3.67, 35.59], [-2.11, 4.0, 32.23], [-1.71, 2.64, 32.23], [-1.96, 4.01, 28.9], [-0.58, 3.66, 28.9]], "largest_force_eV_per_A": 0.075}, "notes_on_the_results": {"warnings": ["C has few states at its Fermi level, which its faces, strain or doping can therefore move, and it's calculated without spin–orbit coupling. On this k-mesh its slab shows a gap of 0.33 eV, within which that level is unsure, and the standard errors allow half of it."]}, "run_times": ["structure search with the learned potential PET-MAD and D3 (239 atoms): 1,309 s on 16 vCPUs (AMD EPYC).", "r²SCAN+rVV10 potentials and edges of a bulk crystal in our DFT code (30 atoms): 8 s on 16 vCPUs (AMD EPYC).", "HSE06 band edges of a bulk crystal in our DFT code (30 atoms): 26 s on 60 vCPUs (AMD EPYC).", "r²SCAN+rVV10 relaxation of a slab in our DFT code, 3 runs (104 to 239 atoms): 80 to 899 s each on 16 vCPUs (AMD EPYC, Intel Xeon).", "r²SCAN+rVV10 single point of a slab in our DFT code (239 atoms): 338 s on 60 vCPUs (Intel Xeon).", "r²SCAN+rVV10 single point of a slab in our DFT code, 2 runs (104 to 135 atoms): 72 to 258 s each on 16 vCPUs (AMD EPYC)."]}